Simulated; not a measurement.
{"material": "P6₃/mmc Al₅C₃N(0001) on P-4m2 InGaAs₂(112) [zincblende (110)]", "family": "junctions of semiconductors and insulators", "design": {"substrate": "InGaAs2", "film": "Al5C3N", "fit": 1}, "method": "One abrupt interface between two stoichiometric slabs in vacuum, at 0 K, with the film strained to the substrate. Indices are on the axes of each space group's standard setting. Each crystal was relaxed beforehand in r²SCAN+rVV10 in VASP. The learned potential PET-MAD ranked its faces and endings, and with D3 chose the arrangement, and but for magnetic metals and some other magnets set the film's thinning and inner displacements and each slab's far face, which DFT holds as they are. r²SCAN+rVV10 in our DFT code (PAW, 480 eV, dipole correction) relaxed up to 6 Å on each side of the interface, and the same atoms of each slab alone, for up to three pairs of endings. The values are those of the pair with the highest work of separation less the cost of its two cuts, which is the potential's less what the bare slabs gain in DFT. Band edges are those of the unstrained bulk crystals in HSE06, plus any spin–orbit shift from r²SCAN in VASP, lined up by the atoms' potentials in each slab's middle, and followed to the interface along any field there.", "check_against_measurements": {"summary": "The valence offsets were compared with published measurements on 103 pairs, whatever face was measured, and the conduction offsets on 40, many of them derived from measured gaps. They were 0.91 and 0.93 eV off (root mean square). Half of the valence offsets were within 0.38 eV, but 19 missed by over 1 eV, and the worst by 3.9 eV. Sorted afterwards, those with a face that is said to be made neutral by a partly filled plane, or with a warning of a field, did no better than predicting no change, and those with a gap of over 6 eV were about 1.2 eV off. The work and the dipole are unchecked. About a fifth of the library was added after this comparison: most of its magnets, ordered alloys and semimetals, every crystal of over 24 atoms, and those with Pr, Nd or a noble gas.", "properties": {"valence offset": {"bar": "missed, with a mean error in a change of 0.92 eV, against a bar of 0.35 and 1.76 for predicting no change", "least_change_taken_as_resolved": "0.95 eV"}, "conduction offset": {"bar": "missed, with a mean error in a change of 0.70 eV, against a bar of 0.35 and 1.42 for predicting no change", "least_change_taken_as_resolved": "0.95 eV"}}}, "warnings": ["InGaAs₂ is a small ordered cell, which stands for a crystal whose mixed atoms are usually disordered. Its gap and band edges may differ from a random one's by a few tenths of an eV.", "Nothing tests how far the two crystals would react in time, or whether this interface could be grown. Other faces, endings or oxygen contents can give very different values."], "substrate": {"formula": "InGaAs2", "space_group": "P-4m2", "lattice_lengths_A": [4.129, 4.129, 5.929], "face": "(112)", "cells_in_the_ending": 1, "outer_planes_before_relaxing": "InGaAs₂, InGaAs₂ at 2.2 Å", "on_the_relaxed_bare_face": "each element's outermost atom lies at a depth of 0.0 Å for As, 0.7 Å for In and 0.8 Å for Ga", "hse06_gap_eV": 0.56, "r2scan_rvv10_gap_without_spin_orbit_coupling_eV": 0.33, "spin_orbit_coupling_included": true, "bare_ionisation_energy_eV": 5.05, "bare_electron_affinity_eV": 4.49}, "film": {"formula": "Al5C3N", "space_group": "P6_3/mmc", "lattice_lengths_A": [3.322, 3.322, 20.757], "face": "(0001)", "cells_in_the_ending": 1, "outer_planes_before_relaxing": "AlC, Al at 2.2 Å", "on_the_relaxed_bare_face": "each element's outermost atom lies at a depth of 0.0 Å for Al, 0.2 Å for C and 8.3 Å for N", "note": "The lattice lengths are the unstrained crystal's, and the bare levels the strained film's.", "hse06_gap_eV": 2.3, "r2scan_rvv10_gap_without_spin_orbit_coupling_eV": 1.8, "spin_orbit_coupling_included": false, "bare_ionisation_energy_eV": 4.96, "bare_electron_affinity_eV": 2.66}, "fit": "10 cells of Al₅C₃N(0001) on 2 of InGaAs₂(112), with [1-100] along [1-10], in 97.2 Å² and 268 atoms; the film is strained by +1.5% and +0.2% in the plane and −0.2% along its normal", "values": {"valence_offset_eV": -0.28, "conduction_offset_eV": 1.46, "work_of_separation_J_per_m2": 0.42, "shortest_distance_across_A": 2.51, "interface_dipole_eV": -0.36, "alignment": "straddling (type I), with the lower conduction edge in InGaAs₂ and the higher valence edge in InGaAs₂"}, "standard_errors": {}, "definitions": {"valence_offset_eV": "The film's valence edge less the substrate's.", "conduction_offset_eV": "The film's conduction edge less the substrate's.", "work_of_separation_J_per_m2": "The energy to part the interface into two relaxed slabs, with the film still strained.", "shortest_distance_across_A": "The shortest distance between an atom of the substrate and one of the film.", "interface_dipole_eV": "How far joining raises the film's levels against the substrate's, from where a common vacuum level puts them."}, "search": ["the learned potential PET-MAD, with D3's dispersion, relaxed 32 placings of 2 pairs of endings, and has a work of separation of 0.41 J/m² for this one", "InGaAs₂ ends, before relaxing and in one cell of its face, in InGaAs₂, InGaAs₂ at 2.2 Å", "Al₅C₃N ends, before relaxing and in one cell of its face, in AlC, Al at 2.2 Å", "InGaAs₂'s indices are on its ordered cell's axes, and its (112) is the (110) face of its parent zincblende"], "other_endings": ["in the same DFT with Al₅C₃N ending in AlN, AlC at 2.1 Å, which ranks 0.11 J/m² behind: valence offset −0.40 eV, conduction offset +1.34 eV, dipole −0.07 eV and work of separation 0.32 J/m², with a bare ionisation energy of 5.37 eV for Al₅C₃N and N–In nearest across (its joined cell's furthest atom, of Ga, moved 0.66 Å)"], "bonding": "shortest distance across 2.51 Å (C–In, the film's atom first); contacts within 1.17 times their covalent radii and 0.7 Å of both atoms' shortest: C–In 1.0 per nm² at 2.51 Å, Al–As 4.1 per nm² at 2.66–2.79 Å", "structure": {"cell_A": [[5.839, 0.0, 0.0], [0.0, 16.643, 0.0], [0.0, 0.0, 56.0]], "symbols": "As In Ga As As In Ga As As In Ga As As In Ga As As In Ga As As In Ga As As In Ga As As In Ga As As In Ga As As In Ga As As In Ga As As In Ga As As In Ga As As In Ga As As In Ga As As In Ga As As In Ga As As In Ga As As In Ga As As In Ga As As In Ga As As In Ga As Al N Al C Al C Al C Al Al N Al C Al C Al C Al Al N Al C Al C Al C Al Al N Al C Al C Al C Al Al N Al C Al C Al C Al Al N Al C Al C Al C Al Al N Al C Al C Al C Al Al N Al C Al C Al C Al Al N Al C Al C Al C Al Al N Al C Al C Al C Al Al N Al C Al C Al C Al Al N Al C Al C Al C Al Al N Al C Al C Al C Al Al N Al C Al C Al C Al Al N Al C Al C Al C Al Al N Al C Al C Al C Al Al N Al C Al C Al C Al Al N Al C Al C Al C Al Al N Al C Al C Al C Al Al N Al C Al C Al C Al", "substrate_atoms": 88, "positions_from_the_learned_potential_A": [[4.31, 1.68, 6.65], [5.43, 3.92, 7.39], [5.42, 8.0, 7.46], [4.08, 6.08, 6.81], [1.47, 7.96, 8.99], [2.94, 1.8, 8.93], [2.93, 5.97, 9.0], [1.48, 3.97, 9.16], [4.37, 5.92, 11.05], [5.82, 8.09, 11.16], [5.82, 3.9, 11.16], [4.33, 1.92, 11.19], [1.46, 3.85, 13.13], [2.92, 6.02, 13.22], [2.92, 1.86, 13.22], [1.46, 8.18, 13.3], [4.38, 1.8, 15.21], [5.84, 3.97, 15.3], [-0.0, 8.13, 15.3], [4.38, 6.13, 15.38], [1.46, 8.08, 17.29], [2.92, 1.92, 17.38], [2.92, 6.08, 17.38], [1.46, 4.09, 17.46], [4.38, 6.03, 19.37], [-0.0, 8.19, 19.46], [5.84, 4.03, 19.46], [4.38, 2.04, 19.54], [1.46, 3.98, 21.45], [2.92, 6.15, 21.54], [2.92, 1.98, 21.54], [1.46, 8.31, 21.62], [4.33, 1.89, 23.59], [5.82, 4.04, 23.58], [5.82, 8.26, 23.56], [4.41, 6.24, 23.68], [1.55, 8.18, 25.49], [2.9, 1.94, 25.8], [2.96, 6.19, 25.66], [1.54, 4.19, 25.69], [4.21, 6.14, 27.78], [5.56, 16.57, 28.08], [5.56, 4.21, 27.22], [4.34, 2.31, 27.96], [4.31, 10.0, 6.65], [5.43, 12.24, 7.39], [5.42, 16.32, 7.46], [4.08, 14.4, 6.81], [1.47, 16.28, 8.99], [2.94, 10.12, 8.93], [2.93, 14.29, 9.0], [1.48, 12.29, 9.16], [4.37, 14.24, 11.05], [5.82, 16.42, 11.16], [5.82, 12.22, 11.16], [4.33, 10.24, 11.19], [1.46, 12.17, 13.13], [2.92, 14.34, 13.22], [2.92, 10.18, 13.22], [1.46, 16.5, 13.3], [4.38, 10.13, 15.21], [5.84, 12.29, 15.3], [-0.0, 16.45, 15.3], [4.38, 14.46, 15.38], [1.46, 16.4, 17.29], [2.92, 10.24, 17.38], [2.92, 14.4, 17.38], [1.46, 12.41, 17.46], [4.38, 14.35, 19.37], [-0.0, 16.52, 19.46], [5.84, 12.35, 19.46], [4.38, 10.36, 19.54], [1.46, 12.3, 21.45], [2.92, 14.47, 21.54], [2.92, 10.31, 21.54], [1.46, 16.63, 21.62], [4.38, 10.26, 23.52], [5.81, 12.44, 23.57], [0.01, 16.57, 23.69], [4.34, 14.6, 23.75], [1.34, 16.5, 25.87], [2.96, 10.35, 25.71], [2.9, 14.58, 25.8], [1.52, 12.52, 25.7], [4.17, 14.27, 27.89], [5.59, 8.23, 27.28], [5.56, 12.45, 27.26], [4.41, 10.42, 27.89], [2.89, 8.26, 49.21], [3.87, 6.59, 49.35], [3.87, 6.59, 47.33], [2.88, 8.26, 47.01], [2.89, 8.26, 45.1], [3.86, 6.6, 44.11], [1.9, 6.6, 43.12], [1.91, 6.6, 41.2], [3.84, 6.6, 40.91], [1.91, 6.6, 38.93], [3.84, 6.6, 38.93], [3.84, 6.6, 36.95], [1.91, 6.6, 36.66], [1.9, 6.6, 34.74], [3.86, 6.59, 33.77], [2.94, 8.26, 32.72], [2.92, 8.26, 30.79], [3.86, 6.56, 30.42], [2.89, 11.59, 49.21], [3.87, 9.92, 49.35], [3.87, 9.92, 47.33], [2.88, 11.59, 47.01], [2.89, 11.59, 45.1], [3.86, 9.93, 44.11], [1.9, 9.93, 43.12], [1.91, 9.92, 41.2], [3.84, 9.92, 40.91], [1.91, 9.93, 38.93], [3.84, 9.93, 38.93], [3.84, 9.93, 36.95], [1.91, 9.92, 36.66], [1.91, 9.91, 34.74], [3.86, 9.92, 33.77], [2.92, 11.58, 32.74], [2.89, 11.62, 30.82], [3.87, 9.95, 30.43], [5.81, 9.92, 49.21], [0.95, 8.26, 49.35], [0.95, 8.26, 47.33], [5.8, 9.92, 47.01], [5.81, 9.93, 45.1], [0.94, 8.26, 44.11], [4.82, 8.26, 43.12], [4.83, 8.26, 41.2], [0.93, 8.26, 40.91], [4.83, 8.26, 38.93], [0.92, 8.26, 38.93], [0.92, 8.26, 36.95], [4.83, 8.26, 36.66], [4.82, 8.25, 34.75], [0.94, 8.26, 33.76], [5.8, 9.91, 32.77], [5.81, 9.92, 30.85], [0.98, 8.26, 30.64], [2.89, 14.91, 49.21], [3.87, 13.25, 49.35], [3.87, 13.25, 47.33], [2.88, 14.91, 47.01], [2.89, 14.92, 45.1], [3.86, 13.25, 44.11], [1.9, 13.25, 43.12], [1.91, 13.25, 41.2], [3.84, 13.25, 40.91], [1.91, 13.25, 38.93], [3.84, 13.25, 38.93], [3.84, 13.25, 36.95], [1.91, 13.25, 36.66], [1.89, 13.21, 34.75], [3.85, 13.24, 33.79], [2.89, 14.88, 32.82], [2.86, 14.92, 30.91], [3.83, 13.29, 30.44], [5.81, 13.25, 49.21], [0.95, 11.59, 49.35], [0.95, 11.59, 47.33], [5.8, 13.25, 47.01], [5.81, 13.25, 45.1], [0.94, 11.59, 44.11], [4.82, 11.59, 43.12], [4.83, 11.59, 41.2], [0.93, 11.59, 40.91], [4.83, 11.59, 38.93], [0.92, 11.59, 38.93], [0.92, 11.59, 36.95], [4.83, 11.59, 36.66], [4.82, 11.58, 34.75], [0.93, 11.59, 33.77], [5.77, 13.22, 32.76], [5.78, 13.23, 30.82], [0.96, 11.57, 30.62], [2.89, 1.6, 49.21], [3.87, 16.58, 49.35], [3.87, 16.58, 47.33], [2.88, 1.6, 47.01], [2.89, 1.6, 45.1], [3.86, 16.58, 44.11], [1.9, 16.58, 43.12], [1.91, 16.58, 41.2], [3.84, 16.58, 40.91], [1.91, 16.58, 38.93], [3.84, 16.58, 38.93], [3.84, 16.58, 36.95], [1.91, 16.58, 36.66], [1.88, 16.58, 34.74], [3.88, 16.58, 33.74], [2.9, 1.64, 32.81], [2.87, 1.6, 30.9], [3.78, 16.58, 30.69], [5.81, 16.58, 49.21], [0.95, 14.91, 49.35], [0.95, 14.91, 47.33], [5.8, 16.58, 47.01], [5.81, 16.58, 45.1], [0.94, 14.92, 44.11], [4.82, 14.92, 43.12], [4.83, 14.92, 41.2], [0.93, 14.92, 40.91], [4.83, 14.92, 38.93], [0.92, 14.92, 38.93], [0.92, 14.92, 36.95], [4.83, 14.92, 36.66], [4.84, 14.92, 34.75], [0.92, 14.93, 33.74], [5.82, 16.58, 32.72], [5.79, 16.58, 30.65], [0.97, 14.86, 30.64], [2.89, 4.93, 49.21], [3.87, 3.26, 49.35], [3.87, 3.26, 47.33], [2.88, 4.93, 47.01], [2.89, 4.93, 45.1], [3.86, 3.27, 44.11], [1.9, 3.27, 43.12], [1.91, 3.27, 41.2], [3.84, 3.27, 40.91], [1.91, 3.27, 38.93], [3.84, 3.27, 38.93], [3.84, 3.27, 36.95], [1.91, 3.27, 36.66], [1.9, 3.3, 34.75], [3.86, 3.27, 33.79], [2.92, 4.93, 32.74], [2.89, 4.9, 30.82], [3.85, 3.23, 30.43], [5.81, 3.26, 49.21], [0.95, 1.6, 49.35], [0.95, 1.6, 47.33], [5.8, 3.26, 47.01], [5.81, 3.27, 45.1], [0.94, 1.6, 44.11], [4.82, 1.6, 43.12], [4.83, 1.6, 41.2], [0.93, 1.6, 40.91], [4.83, 1.6, 38.93], [0.92, 1.6, 38.93], [0.92, 1.6, 36.95], [4.83, 1.6, 36.66], [4.84, 1.59, 34.75], [0.92, 1.59, 33.75], [5.78, 3.29, 32.77], [5.79, 3.28, 30.84], [0.97, 1.66, 30.63], [5.81, 6.59, 49.21], [0.95, 4.93, 49.35], [0.95, 4.93, 47.33], [5.8, 6.59, 47.01], [5.81, 6.6, 45.1], [0.94, 4.93, 44.11], [4.82, 4.93, 43.12], [4.83, 4.93, 41.2], [0.93, 4.93, 40.91], [4.83, 4.93, 38.93], [0.92, 4.93, 38.93], [0.92, 4.93, 36.95], [4.83, 4.93, 36.66], [4.82, 4.94, 34.75], [0.93, 4.93, 33.77], [5.79, 6.6, 32.76], [5.81, 6.59, 30.82], [0.97, 4.93, 30.62]], "relaxed_positions_A": [[4.31, 1.68, 6.65], [5.43, 3.92, 7.39], [5.42, 8.0, 7.46], [4.08, 6.08, 6.81], [1.47, 7.96, 8.99], [2.94, 1.8, 8.93], [2.93, 5.97, 9.0], [1.48, 3.97, 9.16], [4.37, 5.92, 11.05], [5.82, 8.09, 11.16], [5.82, 3.9, 11.16], [4.33, 1.92, 11.19], [1.46, 3.85, 13.13], [2.92, 6.02, 13.22], [2.92, 1.86, 13.22], [1.46, 8.18, 13.3], [4.38, 1.8, 15.21], [5.84, 3.97, 15.3], [0.0, 8.13, 15.3], [4.38, 6.13, 15.38], [1.46, 8.08, 17.29], [2.92, 1.92, 17.38], [2.92, 6.08, 17.38], [1.46, 4.09, 17.46], [4.38, 6.03, 19.37], [0.0, 8.19, 19.46], [5.84, 4.03, 19.46], [4.38, 2.04, 19.54], [1.46, 3.98, 21.45], [2.92, 6.15, 21.54], [2.92, 1.98, 21.54], [1.46, 8.31, 21.62], [4.32, 1.88, 23.58], [5.81, 4.03, 23.59], [5.83, 8.26, 23.57], [4.43, 6.24, 23.66], [1.55, 8.18, 25.5], [2.91, 1.92, 25.8], [2.97, 6.19, 25.64], [1.55, 4.19, 25.68], [4.18, 6.12, 27.77], [5.57, 16.55, 28.14], [5.54, 4.19, 27.2], [4.34, 2.28, 27.95], [4.31, 10.0, 6.65], [5.43, 12.24, 7.39], [5.42, 16.32, 7.46], [4.08, 14.4, 6.81], [1.47, 16.28, 8.99], [2.94, 10.12, 8.93], [2.93, 14.29, 9.0], [1.48, 12.29, 9.16], [4.37, 14.24, 11.05], [5.82, 16.42, 11.16], [5.82, 12.22, 11.16], [4.33, 10.24, 11.19], [1.46, 12.17, 13.13], [2.92, 14.34, 13.22], [2.92, 10.18, 13.22], [1.46, 16.5, 13.3], [4.38, 10.13, 15.21], [5.84, 12.29, 15.3], [0.0, 16.45, 15.3], [4.38, 14.46, 15.38], [1.46, 16.4, 17.29], [2.92, 10.24, 17.38], [2.92, 14.4, 17.38], [1.46, 12.41, 17.46], [4.38, 14.35, 19.37], [0.0, 16.52, 19.46], [5.84, 12.35, 19.46], [4.38, 10.36, 19.54], [1.46, 12.3, 21.45], [2.92, 14.47, 21.54], [2.92, 10.31, 21.54], [1.46, 16.63, 21.62], [4.38, 10.25, 23.52], [5.81, 12.43, 23.59], [0.01, 16.57, 23.69], [4.35, 14.6, 23.73], [1.32, 16.49, 25.87], [2.98, 10.36, 25.73], [2.91, 14.59, 25.76], [1.54, 12.53, 25.71], [4.12, 14.3, 27.88], [5.61, 8.21, 27.33], [5.55, 12.48, 27.26], [4.44, 10.43, 27.9], [2.88, 8.25, 49.21], [3.86, 6.59, 49.35], [3.86, 6.59, 47.33], [2.88, 8.25, 47.01], [2.88, 8.26, 45.1], [3.85, 6.59, 44.11], [1.89, 6.59, 43.12], [1.9, 6.59, 41.2], [3.84, 6.59, 40.91], [1.9, 6.59, 38.93], [3.83, 6.59, 38.93], [3.83, 6.59, 36.95], [1.9, 6.59, 36.66], [1.89, 6.6, 34.74], [3.85, 6.59, 33.76], [2.92, 8.26, 32.72], [2.9, 8.26, 30.78], [3.85, 6.57, 30.44], [2.88, 11.58, 49.21], [3.86, 9.92, 49.35], [3.86, 9.92, 47.33], [2.88, 11.58, 47.01], [2.88, 11.58, 45.1], [3.85, 9.92, 44.11], [1.89, 9.92, 43.12], [1.9, 9.92, 41.2], [3.84, 9.92, 40.91], [1.9, 9.92, 38.93], [3.83, 9.92, 38.93], [3.83, 9.92, 36.95], [1.9, 9.92, 36.66], [1.9, 9.91, 34.74], [3.85, 9.92, 33.76], [2.9, 11.58, 32.74], [2.87, 11.61, 30.82], [3.86, 9.95, 30.46], [5.8, 9.92, 49.21], [0.94, 8.25, 49.35], [0.94, 8.25, 47.33], [5.8, 9.92, 47.01], [5.8, 9.92, 45.1], [0.93, 8.26, 44.11], [4.81, 8.26, 43.12], [4.82, 8.25, 41.2], [0.92, 8.26, 40.91], [4.82, 8.26, 38.93], [0.92, 8.26, 38.93], [0.92, 8.26, 36.95], [4.82, 8.26, 36.66], [4.81, 8.25, 34.75], [0.93, 8.25, 33.76], [5.79, 9.91, 32.77], [5.8, 9.91, 30.85], [0.96, 8.26, 30.64], [2.88, 14.91, 49.21], [3.86, 13.24, 49.35], [3.86, 13.25, 47.33], [2.88, 14.91, 47.01], [2.88, 14.91, 45.1], [3.85, 13.25, 44.11], [1.89, 13.25, 43.12], [1.9, 13.25, 41.2], [3.84, 13.25, 40.91], [1.9, 13.25, 38.93], [3.83, 13.25, 38.93], [3.83, 13.25, 36.95], [1.9, 13.25, 36.66], [1.88, 13.21, 34.74], [3.85, 13.24, 33.78], [2.89, 14.88, 32.81], [2.86, 14.91, 30.9], [3.82, 13.27, 30.45], [5.8, 13.24, 49.21], [0.94, 11.58, 49.35], [0.94, 11.58, 47.33], [5.8, 13.24, 47.01], [5.8, 13.25, 45.1], [0.93, 11.58, 44.11], [4.81, 11.58, 43.12], [4.82, 11.58, 41.2], [0.92, 11.58, 40.91], [4.82, 11.58, 38.93], [0.92, 11.58, 38.93], [0.92, 11.58, 36.95], [4.82, 11.58, 36.66], [4.81, 11.58, 34.75], [0.92, 11.59, 33.77], [5.77, 13.21, 32.75], [5.77, 13.23, 30.8], [0.95, 11.56, 30.62], [2.88, 1.59, 49.21], [3.86, 16.57, 49.35], [3.86, 16.57, 47.33], [2.88, 1.59, 47.01], [2.88, 1.6, 45.1], [3.85, 16.58, 44.11], [1.89, 16.58, 43.12], [1.9, 16.58, 41.2], [3.84, 16.58, 40.91], [1.9, 16.58, 38.93], [3.83, 16.58, 38.93], [3.83, 16.58, 36.95], [1.9, 16.58, 36.66], [1.86, 16.58, 34.74], [3.88, 16.58, 33.73], [2.89, 1.63, 32.8], [2.86, 1.6, 30.89], [3.76, 16.57, 30.67], [5.8, 16.57, 49.21], [0.94, 14.91, 49.35], [0.94, 14.91, 47.33], [5.8, 16.57, 47.01], [5.8, 16.58, 45.1], [0.93, 14.91, 44.11], [4.81, 14.91, 43.12], [4.82, 14.91, 41.2], [0.92, 14.91, 40.91], [4.82, 14.91, 38.93], [0.92, 14.91, 38.93], [0.92, 14.91, 36.95], [4.82, 14.91, 36.66], [4.83, 14.91, 34.74], [0.91, 14.92, 33.73], [5.81, 16.58, 32.72], [5.79, 16.57, 30.64], [0.96, 14.85, 30.63], [2.88, 4.92, 49.21], [3.86, 3.26, 49.35], [3.86, 3.26, 47.33], [2.88, 4.92, 47.01], [2.88, 4.93, 45.1], [3.85, 3.26, 44.11], [1.89, 3.26, 43.12], [1.9, 3.26, 41.2], [3.84, 3.26, 40.91], [1.9, 3.26, 38.93], [3.83, 3.26, 38.93], [3.83, 3.26, 36.95], [1.9, 3.26, 36.66], [1.89, 3.3, 34.74], [3.85, 3.27, 33.78], [2.91, 4.93, 32.74], [2.88, 4.9, 30.82], [3.84, 3.24, 30.45], [5.8, 3.26, 49.21], [0.94, 1.59, 49.35], [0.94, 1.6, 47.33], [5.8, 3.26, 47.01], [5.8, 3.26, 45.1], [0.93, 1.6, 44.11], [4.81, 1.6, 43.12], [4.82, 1.6, 41.2], [0.92, 1.6, 40.91], [4.82, 1.6, 38.93], [0.92, 1.6, 38.93], [0.92, 1.6, 36.95], [4.82, 1.6, 36.66], [4.83, 1.59, 34.74], [0.91, 1.58, 33.73], [5.77, 3.29, 32.76], [5.78, 3.28, 30.83], [0.96, 1.66, 30.63], [5.8, 6.59, 49.21], [0.94, 4.92, 49.35], [0.94, 4.92, 47.33], [5.8, 6.59, 47.01], [5.8, 6.59, 45.1], [0.93, 4.93, 44.11], [4.81, 4.93, 43.12], [4.82, 4.93, 41.2], [0.92, 4.93, 40.91], [4.82, 4.93, 38.93], [0.92, 4.93, 38.93], [0.92, 4.93, 36.95], [4.82, 4.93, 36.66], [4.81, 4.94, 34.75], [0.92, 4.93, 33.76], [5.79, 6.6, 32.75], [5.8, 6.6, 30.81], [0.96, 4.94, 30.62]], "largest_force_eV_per_A": 0.018}, "run_times": ["structure search with the learned potential PET-MAD and D3 (268 atoms): 484 s on 16 vCPUs (Intel Xeon).", "r²SCAN+rVV10 potentials and edges of a bulk crystal in our DFT code, 2 runs (4 to 18 atoms): 6 to 10 s each on 16 vCPUs (AMD EPYC).", "HSE06 band edges of a bulk crystal in our DFT code, 2 runs (4 to 18 atoms): 7 to 8 s each on 16 vCPUs (AMD EPYC).", "r²SCAN+rVV10 relaxation of a slab in our DFT code, 5 runs (88 to 268 atoms): 226 to 1,937 s each on 16 vCPUs (Intel Xeon).", "r²SCAN+rVV10 single point of a slab in our DFT code, 5 runs (88 to 268 atoms): 70 to 735 s each on 16 vCPUs (Intel Xeon)."]}